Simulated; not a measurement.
{"subject": "Diffusion of Cl in place of Al, with one Al vacancy, along the coincidence interface of Al3Sc(111) with Ta-terminated WC-type TaN(0001)", "series": ["Vacancies, alone or with a guest, diffusing along the coincidence interface of Al3Sc(111) with Ta-terminated WC-type TaN(0001), in which the moving element changes", "Diffusion of Cl in place of Al, with one Al vacancy, along interfaces of Al3Sc (L12), in which the liner or cap changes"], "method": "Plane-wave PAW r²SCAN, at a cutoff of 510 eV, with no spin–orbit coupling, zero-point energy, tunnelling or entropy. The periodic cell has 156 sites and one defect, 10.0 Å from its images. Its size is fixed, as are the atoms at its second interface, 14.3 Å away through the Al3Sc and 11.1 Å on the other side. The perfect crystal's cell has 108 sites, and meshes that are about as dense. A learned potential proposed the defect's forms and the hops between them, some of several atoms at once, from 4.5 Å into the Al3Sc, where heights are negative, to 1.0 Å beyond the interface. The guest wasn't tried on the sites of the TaN or inside that, where it may lie lower. An optimiser of ours then relaxed on r²SCAN's forces the forms that might be lowest, and the forms and saddles of the lowest routes, aiming at 0.03 eV/Å, on 4 k-points and with a Gaussian smearing of 0.25 eV. Those runs had no spin. It passed by those of the host's hops that the potential, corrected by the case's DFT results, put about 0.3 eV or more under their route's top. Hops in which atoms pass from site to site in a ring round the cell, or that take an antisite about half its width from the rest of the defect, were left out. Each relaxed hop was traced from end to end, in steps that move no atom by more than about 1 Å, so a short one may have no points but its ends and its top. No frequencies were calculated. Each energy is a single point on 27 k-points, with a search for lower electronic states, extrapolated from a smearing of 0.15 eV. There the program solves a few k-points and interpolates to the rest, and the search's trials take a coarser mesh. The other methods are such single points on r²SCAN's deciding structures, on 27 k-points, scaled to their own volume of Al3Sc: PBEsol (480 eV, lengths × 0.9961) and RPBE (480 eV, lengths × 1.0128). Lengths, charges and moments are r²SCAN's. A route is a chain of hops that carries Cl on without end, at least partly along the named direction, and its migration barrier is its highest point over that defect's lowest form. A guest and its vacancy or extra atom travel together, within about half the cell's width, so routes on which they part are left out. Of the host's atoms only Al was sent from site to site, so forms and routes with antisites weren't sought, though any that turned up count. They could raise or lower the barrier. Each migration barrier counts from the lowest state in its own cell, so where the interface binds the mover it can have a higher one than the crystal and still carry more.", "known_errors": "In random cases without a gap, a second search, twice as hard and on another potential, changed the easiest direction's value by 0.03 eV on average (2% of the mean value), and by over 0.1 eV in 4 of 32, and the other direction's by 0.02 eV on average (1% of the mean value), and by over 0.1 eV in 3 of 32. In tests, mostly of metals' grain boundaries, a new search in a cell of about twice the area changed the easiest direction's value by 0.15 eV on average (8% of the mean value), and by over 0.1 eV in 7 of 12, and the other direction's by 0.13 eV on average (6% of the mean value), and by over 0.1 eV in 3 of 11. One ordered boundary or interface at 0 K isn't a real one, which is more disordered and has many routes. ", "lab_check": "This sort missed its lab check, of activation energies along wires' interfaces. Differences between liners or caps were off by 0.39 eV, or 128% of their measured size. Real liners and caps are often amorphous, and ours are crystals.", "clean_interface": {"method": "r²SCAN", "surface_cells_of_wire_and_partner": [1, 4], "angle_between_their_shortest_lattice_vectors_deg": 0.0, "wire_strain_percent": 0, "partner_principal_strains_percent": [-1.6, -1.6], "wire_thickness_A": 14.3, "partner_thickness_A": 11.1, "wire_atoms_in_a_full_layer": 12, "wire_atoms_added_at_the_interface": 0, "wires_outer_layers": [{"atoms": 12, "spacing_from_the_partners_first_layer_A": 2.37}], "pairs_across_the_interface": {"Al-N": {"shortest_A": 3.78}, "Al-Ta": {"shortest_A": 2.82, "within_3.49_A": {"pairs_per_nm2": 31.1, "mean_A": 2.85}}, "Sc-N": {"shortest_A": 4.02}, "Sc-Ta": {"shortest_A": 3.06, "within_4.08_A": {"pairs_per_nm2": 10.4, "mean_A": 3.06}}}, "work_of_separation_J_m2": 4.36, "work_of_parting_one_layer_within_the_wire_J_m2": 2.73, "found_by": "learned potentials' searches over translations and the number of the wire's formula units, with the lowest forms relaxed in r²SCAN. The orientation and termination were chosen, and the interface was kept sharp."}, "in_the_perfect_crystal": [{"defect": "Cl in place of Al, with one Al vacancy", "searched": {"PET-MAD": {"starts": 30, "forms": 9, "paths": 36}, "r²SCAN": {"forms": 3, "paths": 2, "further_tops_looked_at": 4}}, "forms": [{"form": "A", "Cl": {"neighbours_A": {"Sc": [2.52, 2.52], "Al": [2.62, 2.63]}, "next_atom_beyond_those_A": 3.22, "Voronoi_volume_A3": 21.6, "from_the_nearest_Al_site_A": 1.38, "Bader_charge_e": -0.97}, "emptiest_Al_site_before_it_was_emptied": {"neighbours_A": {"Sc": [2.89, 2.89, 2.89, 2.89], "Al": [2.89, 2.89, 2.89, 2.89, 2.89, 2.89, 2.89, 2.89]}, "next_atom_beyond_those_A": 4.09, "Voronoi_volume_A3": 17.1}, "nearest_atom_to_that_site_now_A": 1.51, "Cl_to_that_A": 1.51, "over_the_lowest_form_eV": {"r²SCAN": 0.0}}, {"form": "B", "Cl": {"neighbours_A": {"Sc": [2.79, 2.81, 2.86, 2.88], "Al": [2.8, 2.82, 2.82, 2.83, 3.24, 3.25, 3.26, 3.26]}, "next_atom_beyond_those_A": 3.67, "Voronoi_volume_A3": 18.0, "from_the_nearest_Al_site_A": 0.37, "Bader_charge_e": -1.0}, "emptiest_Al_site_before_it_was_emptied": {"neighbours_A": {"Sc": [2.89, 2.89, 2.89, 2.89], "Al": [2.89, 2.89, 2.89, 2.89, 2.89, 2.89, 2.89, 2.89]}, "next_atom_beyond_those_A": 4.09, "Voronoi_volume_A3": 17.1}, "nearest_atom_to_that_site_now_A": 2.85, "Cl_to_that_A": 4.09, "over_the_lowest_form_eV": {"r²SCAN": 1.08}}], "main_hops": [{"hop": 1, "between_forms": ["B", "A"], "atoms_that_move_A": [["Al", 2.97], ["Cl", 1.66]], "Cl_at_the_top": {"neighbours_A": {"Al": [2.59, 2.8, 2.96, 3.16, 3.21], "Sc": [2.6, 2.75, 3.07]}, "next_atom_beyond_those_A": 3.28, "Voronoi_volume_A3": 19.3, "Bader_charge_e": -1.0}, "top_over_its_two_ends_eV": {"r²SCAN": [0.52, 1.6]}, "top_over_the_lowest_form_eV": {"r²SCAN": 1.6}}], "lowest_route_in_any_direction": {"hops_in_a_repeat": 5, "repeat_A": 4.09, "highest_hop": 1, "migration_barrier_eV": {"r²SCAN": 1.6, "PBEsol": 1.51, "RPBE": 1.41}}}], "at_the_interface": [{"defect": "Cl in place of Al, with one Al vacancy", "searched": {"PET-MAD": {"starts": 84, "forms": 53, "paths": 113}, "r²SCAN": {"forms": 9, "paths": 7, "further_tops_looked_at": 5}}, "forms": [{"form": "A", "Cl": {"height_A": -3.33, "neighbours_A": {"Sc": [2.59, 2.76, 2.85, 3.23], "Al": [2.67, 2.81, 3.04]}, "next_atom_beyond_those_A": 3.32, "Voronoi_volume_A3": 21.0, "from_the_nearest_Al_site_A": 0.7}, "emptiest_Al_site_before_it_was_emptied": {"height_A": -3.64, "neighbours_A": {"Sc": [2.84, 2.88, 2.89, 2.89], "Al": [2.86, 2.86, 2.89, 2.89, 2.92, 2.92, 3.02, 3.02]}, "next_atom_beyond_those_A": 4.08, "Voronoi_volume_A3": 17.3}, "nearest_atom_to_that_site_now_A": 2.25, "Cl_to_that_A": 2.25, "over_the_lowest_form_eV": {"r²SCAN": 0.0}}, {"form": "B", "Cl": {"height_A": -3.36, "neighbours_A": {"Sc": [2.6, 2.74, 2.85, 3.18], "Al": [2.72, 2.8, 3.03, 3.31]}, "next_atom_beyond_those_A": 3.38, "Voronoi_volume_A3": 21.0, "from_the_nearest_Al_site_A": 0.66}, "emptiest_Al_site_before_it_was_emptied": {"height_A": -3.64, "neighbours_A": {"Sc": [2.84, 2.88, 2.89, 2.89], "Al": [2.86, 2.86, 2.89, 2.89, 2.92, 2.92, 3.02, 3.02]}, "next_atom_beyond_those_A": 4.08, "Voronoi_volume_A3": 17.3}, "nearest_atom_to_that_site_now_A": 2.28, "Cl_to_that_A": 2.28, "over_the_lowest_form_eV": {"r²SCAN": 0.0}}, {"form": "C", "Cl": {"height_A": -3.58, "neighbours_A": {"Sc": [2.47, 2.61]}, "next_atom_beyond_those_A": 2.87, "Voronoi_volume_A3": 21.0, "from_the_nearest_Al_site_A": 0.58}, "emptiest_Al_site_before_it_was_emptied": {"height_A": -3.64, "neighbours_A": {"Sc": [2.84, 2.88, 2.89, 2.89], "Al": [2.86, 2.86, 2.89, 2.89, 2.92, 2.92, 3.02, 3.02]}, "next_atom_beyond_those_A": 4.08, "Voronoi_volume_A3": 17.3}, "nearest_atom_to_that_site_now_A": 2.35, "Cl_to_that_A": 2.35, "over_the_lowest_form_eV": {"r²SCAN": 0.02}}], "main_hops": [{"hop": 1, "between_forms": ["C", "C"], "atoms_that_move_A": [["Cl", 1.78]], "Cl_at_the_top": {"height_A": -3.69, "neighbours_A": {"Sc": [2.43, 2.5], "Al": [2.62, 2.76]}, "next_atom_beyond_those_A": 3.21, "Voronoi_volume_A3": 22.0}, "top_over_its_two_ends_eV": {"r²SCAN": [0.09, 0.09]}, "top_over_the_lowest_form_eV": {"r²SCAN": 0.11}}, {"hop": 2, "between_forms": ["A", "A"], "atoms_that_move_A": [["Al", 3.1]], "Al_at_the_top": {"height_A": -3.0, "neighbours_A": {"Cl": [2.24], "Al": [2.47]}, "next_atom_beyond_those_A": 2.76, "Voronoi_volume_A3": 21.1}, "top_over_its_two_ends_eV": {"r²SCAN": [1.57, 1.57]}, "top_over_the_lowest_form_eV": {"r²SCAN": 1.57}}], "lowest_route_along_[10-1]": {"hops_in_a_repeat": 16, "repeat_A": {"[10-1]": 2.89, "[-12-1]": 5.01}, "highest_hop": 2, "migration_barrier_eV": {"r²SCAN": 1.57, "PBEsol": 1.47, "RPBE": 1.42}}, "lowest_route_along_[-12-1]": {"hops_in_a_repeat": 16, "repeat_A": {"[10-1]": 2.89, "[-12-1]": 5.01}, "highest_hop": 2, "migration_barrier_eV": {"r²SCAN": 1.57, "PBEsol": 1.47, "RPBE": 1.42}}}], "result": {"in the perfect crystal": {"migration_barrier_eV": {"r²SCAN": 1.6, "PBEsol": 1.51, "RPBE": 1.41}}, "along [10-1]": {"migration_barrier_eV": {"r²SCAN": 1.57, "PBEsol": 1.47, "RPBE": 1.42}}, "along [-12-1]": {"migration_barrier_eV": {"r²SCAN": 1.57, "PBEsol": 1.47, "RPBE": 1.42}}, "segregation_energy_eV_negative_if_bound": {"r²SCAN": 0.03, "PBEsol": 0.09, "RPBE": 0.14}, "easiest_top_over_the_lowest_state_in_the_perfect_crystal_eV": {"r²SCAN": 1.59, "PBEsol": 1.56, "RPBE": 1.55}, "easiest_direction_less_the_perfect_crystal_eV": {"r²SCAN": -0.03, "PBEsol": -0.04, "RPBE": 0.0}, "agreement": "In r²SCAN, PBEsol and RPBE the difference is within 0.05 eV of zero.", "with_the_segregation_energy_counted": {"about": "That difference plus the segregation energy is the change in the activation energy of the flux that this defect carries, while it's dilute and in equilibrium with the perfect crystal. A strongly bound one soon fills its sites, and then gains less. Another defect may carry more.", "easiest_direction_less_the_perfect_crystal_eV": {"r²SCAN": 0.0, "PBEsol": 0.05, "RPBE": 0.14}, "agreement": "In RPBE that flux has a higher activation energy along the interface. In r²SCAN and PBEsol the difference is within 0.05 eV of zero. They span 0.14 eV, or 100% of the largest."}, "log10_rates": {"about": "The common logarithm of (kT/h) exp(−E/kT), per second, with that migration barrier as E. The prefactor is assumed, and entropies and correlation are left out, so it may be off by a few powers of ten. It's for a defect that is already there.", "at_100_C": {"easiest direction": {"r²SCAN": -8.3, "PBEsol": -7.0, "RPBE": -6.3, "spread": 2.0}, "perfect crystal": {"r²SCAN": -8.7, "PBEsol": -7.5, "RPBE": -6.2, "spread": 2.5}}, "at_400_C": {"easiest direction": {"r²SCAN": 1.4, "PBEsol": 2.1, "RPBE": 2.5, "spread": 1.1}, "perfect crystal": {"r²SCAN": 1.2, "PBEsol": 1.8, "RPBE": 2.6, "spread": 1.4}}}}, "structures": {"of": "Cl in place of Al, with one Al vacancy, at the interface, relaxed in r²SCAN", "cell_A": [[8.6688, 5.0049, 0.0], [-8.6688, 5.0049, 0.0], [-2.8896, 1.6683, 25.4146]], "interface_at_z_A": 12.71, "symbols": "Sc N N N N Ta Ta Ta Ta Sc N N N N Ta Ta Ta Ta Sc N N N N Ta Ta Ta Ta Al Al Al Al Al Al Al Al Al Sc Sc Sc Sc Sc Ta Ta Ta Ta N N N N Ta Ta Ta Ta N N N N Ta Ta Ta Ta Sc Sc Sc Sc Sc Ta Ta Ta Ta N N N N Ta Ta Ta Ta N N N N Ta Ta Ta Ta Sc Sc Sc Sc Sc Ta Ta Ta Ta N N N N Ta Ta Ta Ta N N N N Ta Ta Ta Ta Al Al Al Al Al Al Al Al Al Al Al Al Al Al Al Al Al Al Al Al Al Al Al Al Al Al Al Al Al Al Al Al Al Al Al Al Al Al Al Al Al Al Al Cl", "lowest_form_A": [[1.45, 2.5, 25.11], [1.45, 2.5, 21.14], [-2.9, 5.01, 21.14], [-1.44, 2.5, 21.14], [0.01, 5.01, 21.14], [-0.0, 3.34, 22.6], [-4.33, 5.84, 22.64], [-2.89, 3.34, 22.6], [-1.44, 5.84, 22.6], [-1.44, 7.51, 25.11], [-1.44, 7.51, 21.14], [-5.78, 10.02, 21.14], [-4.33, 7.5, 21.14], [-2.88, 10.02, 21.14], [-2.89, 8.35, 22.6], [-7.22, 10.85, 22.64], [-5.78, 8.35, 22.6], [-4.33, 10.84, 22.6], [4.34, 7.51, 25.11], [4.34, 7.51, 21.14], [-0.0, 10.02, 21.14], [1.45, 7.5, 21.14], [2.9, 10.02, 21.14], [2.89, 8.35, 22.6], [-1.44, 10.85, 22.64], [0.0, 8.35, 22.6], [1.45, 10.84, 22.6], [-2.83, 4.97, 24.92], [-1.44, 2.57, 24.92], [-0.06, 4.97, 24.92], [-5.72, 9.98, 24.92], [-4.33, 7.58, 24.92], [-2.94, 9.98, 24.92], [0.06, 9.98, 24.92], [1.45, 7.58, 24.92], [2.84, 9.98, 24.92], [-1.46, 4.2, 1.95], [1.41, 2.56, 4.31], [4.28, 0.94, 6.82], [-1.46, 4.2, 9.1], [1.53, 2.46, 11.24], [0.01, 3.32, 13.9], [-4.32, 5.83, 13.83], [-2.88, 3.32, 13.91], [-1.43, 5.83, 13.92], [1.45, 2.49, 15.38], [-2.88, 5.0, 15.36], [-1.43, 2.49, 15.35], [0.01, 4.99, 15.36], [0.01, 3.33, 16.8], [-4.33, 5.83, 16.79], [-2.88, 3.33, 16.8], [-1.44, 5.83, 16.8], [1.45, 2.5, 18.25], [-2.89, 5.0, 18.25], [-1.44, 2.5, 18.25], [0.01, 5.0, 18.25], [0.0, 3.34, 19.7], [-4.33, 5.84, 19.71], [-2.89, 3.34, 19.7], [-1.44, 5.84, 19.7], [-4.35, 9.21, 1.95], [-1.46, 7.56, 4.33], [1.42, 5.92, 6.7], [-4.39, 9.15, 9.06], [-1.44, 7.49, 11.34], [-2.86, 8.34, 13.94], [-7.22, 10.83, 13.82], [-5.78, 8.33, 13.92], [-4.32, 10.82, 13.91], [-1.43, 7.5, 15.38], [-5.77, 10.0, 15.36], [-4.32, 7.5, 15.36], [-2.87, 10.01, 15.37], [-2.88, 8.34, 16.81], [-7.22, 10.84, 16.79], [-5.77, 8.33, 16.8], [-4.33, 10.84, 16.8], [-1.44, 7.5, 18.25], [-5.78, 10.01, 18.25], [-4.33, 7.5, 18.25], [-2.88, 10.01, 18.25], [-2.89, 8.34, 19.7], [-7.22, 10.84, 19.71], [-5.78, 8.34, 19.7], [-4.33, 10.84, 19.7], [1.43, 9.21, 1.95], [4.31, 7.57, 4.34], [7.19, 5.9, 6.68], [1.45, 9.25, 9.09], [4.34, 7.48, 11.35], [2.9, 8.31, 13.94], [-1.43, 10.83, 13.82], [0.02, 8.33, 13.9], [1.45, 10.84, 13.92], [4.35, 7.49, 15.38], [0.01, 10.0, 15.36], [1.45, 7.49, 15.36], [2.9, 10.0, 15.36], [2.9, 8.33, 16.8], [-1.44, 10.84, 16.79], [0.01, 8.33, 16.8], [1.45, 10.84, 16.8], [4.34, 7.5, 18.25], [0.0, 10.01, 18.25], [1.45, 7.5, 18.25], [2.9, 10.01, 18.25], [2.89, 8.34, 19.7], [-1.44, 10.84, 19.71], [0.0, 8.34, 19.7], [1.45, 10.84, 19.7], [2.86, 1.71, 1.98], [1.43, 4.18, 1.98], [0.01, 1.71, 1.98], [-2.91, 5.06, 4.37], [-1.47, 2.56, 4.34], [-0.05, 5.05, 4.36], [-0.05, 3.4, 6.69], [1.4, 0.91, 6.69], [2.85, 3.44, 6.64], [1.39, 4.27, 9.03], [-0.09, 1.68, 9.04], [-2.87, 4.95, 11.6], [-1.42, 2.52, 11.56], [-0.02, 4.97, 11.56], [-0.03, 6.72, 1.98], [-1.46, 9.18, 1.98], [-2.89, 6.72, 1.99], [-5.79, 10.06, 4.35], [-4.36, 7.54, 4.35], [-2.93, 10.05, 4.36], [-2.91, 8.4, 6.7], [-1.49, 5.93, 6.75], [-0.0, 8.41, 6.69], [0.01, 6.7, 9.06], [-1.47, 9.19, 9.04], [-5.75, 9.98, 11.55], [-4.27, 7.62, 11.73], [-2.91, 9.98, 11.53], [5.75, 6.72, 1.98], [4.32, 9.19, 2.0], [2.9, 6.72, 1.97], [-0.0, 10.06, 4.35], [1.43, 7.57, 4.34], [2.86, 10.07, 4.36], [2.86, 8.44, 6.72], [4.31, 5.92, 6.72], [5.77, 8.45, 6.71], [5.81, 6.65, 9.08], [4.38, 9.03, 9.07], [2.83, 6.68, 9.07], [0.04, 9.99, 11.55], [1.44, 7.51, 11.56], [2.85, 9.86, 11.69], [3.54, 1.68, 9.38]], "top_of_the_easiest_route_A": [[1.45, 2.5, 25.11], [1.45, 2.5, 21.14], [-2.9, 5.01, 21.14], [-1.44, 2.5, 21.14], [0.01, 5.01, 21.14], [-0.0, 3.34, 22.6], [-4.33, 5.84, 22.64], [-2.89, 3.34, 22.6], [-1.44, 5.84, 22.6], [-1.44, 7.51, 25.11], [-1.44, 7.51, 21.14], [-5.78, 10.02, 21.14], [-4.33, 7.5, 21.14], [-2.88, 10.02, 21.14], [-2.89, 8.35, 22.6], [-7.22, 10.85, 22.64], [-5.78, 8.35, 22.6], [-4.33, 10.84, 22.6], [4.34, 7.51, 25.11], [4.34, 7.51, 21.14], [-0.0, 10.02, 21.14], [1.45, 7.5, 21.14], [2.9, 10.02, 21.14], [2.89, 8.35, 22.6], [-1.44, 10.85, 22.64], [0.0, 8.35, 22.6], [1.45, 10.84, 22.6], [-2.83, 4.97, 24.92], [-1.44, 2.57, 24.92], [-0.06, 4.97, 24.92], [-5.72, 9.98, 24.92], [-4.33, 7.58, 24.92], [-2.94, 9.98, 24.92], [0.06, 9.98, 24.92], [1.45, 7.58, 24.92], [2.84, 9.98, 24.92], [-1.47, 4.19, 1.94], [1.4, 2.53, 4.3], [4.22, 0.91, 6.69], [-1.43, 4.17, 9.12], [1.51, 2.47, 11.25], [0.01, 3.34, 13.9], [-4.3, 5.83, 13.86], [-2.87, 3.31, 13.94], [-1.4, 5.85, 13.94], [1.46, 2.5, 15.37], [-2.87, 5.0, 15.37], [-1.42, 2.49, 15.37], [0.02, 5.0, 15.37], [0.01, 3.33, 16.8], [-4.32, 5.84, 16.8], [-2.88, 3.33, 16.81], [-1.43, 5.84, 16.81], [1.45, 2.5, 18.25], [-2.88, 5.01, 18.26], [-1.43, 2.5, 18.25], [0.01, 5.0, 18.25], [0.01, 3.34, 19.7], [-4.33, 5.84, 19.71], [-2.88, 3.34, 19.7], [-1.44, 5.84, 19.7], [-4.36, 9.2, 1.93], [-1.5, 7.52, 4.33], [1.38, 5.88, 6.69], [-4.4, 9.1, 9.07], [-1.5, 7.45, 11.3], [-2.85, 8.34, 13.93], [-7.2, 10.84, 13.83], [-5.77, 8.34, 13.92], [-4.32, 10.83, 13.9], [-1.42, 7.51, 15.38], [-5.77, 10.01, 15.36], [-4.32, 7.5, 15.36], [-2.87, 10.01, 15.36], [-2.88, 8.34, 16.81], [-7.21, 10.84, 16.8], [-5.77, 8.34, 16.8], [-4.32, 10.84, 16.8], [-1.44, 7.51, 18.26], [-5.77, 10.01, 18.25], [-4.32, 7.5, 18.25], [-2.88, 10.01, 18.25], [-2.88, 8.34, 19.7], [-7.22, 10.84, 19.71], [-5.77, 8.34, 19.7], [-4.33, 10.84, 19.7], [1.42, 9.19, 1.93], [4.3, 7.55, 4.33], [7.16, 5.88, 6.68], [1.48, 9.27, 9.07], [4.36, 7.6, 11.3], [2.91, 8.32, 13.93], [-1.42, 10.84, 13.83], [0.03, 8.34, 13.9], [1.46, 10.85, 13.92], [4.35, 7.49, 15.38], [0.01, 10.01, 15.36], [1.46, 7.5, 15.36], [2.91, 10.01, 15.36], [2.9, 8.34, 16.81], [-1.43, 10.84, 16.8], [0.01, 8.34, 16.8], [1.46, 10.84, 16.8], [4.34, 7.5, 18.26], [0.01, 10.01, 18.25], [1.45, 7.5, 18.25], [2.9, 10.01, 18.25], [2.9, 8.34, 19.7], [-1.44, 10.84, 19.71], [0.01, 8.34, 19.7], [1.45, 10.84, 19.7], [2.84, 1.7, 1.96], [1.42, 4.16, 1.97], [-0.01, 1.7, 1.97], [-2.92, 5.03, 4.35], [-1.49, 2.56, 4.35], [-0.07, 5.03, 4.35], [-0.04, 3.37, 6.71], [1.33, 0.81, 6.57], [2.86, 3.45, 6.57], [1.4, 4.33, 9.06], [-0.16, 1.64, 9.06], [-2.61, 4.85, 11.79], [-1.4, 2.46, 11.55], [0.06, 4.99, 11.55], [-0.05, 6.7, 1.98], [-1.47, 9.16, 1.97], [-2.9, 6.7, 1.98], [-5.82, 10.05, 4.32], [-4.38, 7.54, 4.3], [-2.95, 10.02, 4.35], [-2.95, 8.36, 6.69], [-1.55, 5.87, 6.76], [-0.05, 8.37, 6.69], [0.01, 6.71, 9.06], [-1.49, 9.2, 9.05], [-5.72, 10.01, 11.54], [-4.26, 7.63, 11.7], [-2.9, 10.0, 11.54], [5.74, 6.71, 1.98], [4.31, 9.18, 1.98], [2.89, 6.71, 1.97], [-0.05, 10.03, 4.32], [1.4, 7.56, 4.35], [2.84, 10.04, 4.3], [2.85, 8.39, 6.7], [4.29, 5.88, 6.69], [5.71, 8.42, 6.75], [5.76, 6.65, 9.06], [4.9, 10.53, 9.71], [2.85, 6.71, 9.05], [0.03, 9.97, 11.54], [1.45, 7.52, 11.54], [2.82, 9.89, 11.7], [3.06, 1.58, 8.99]]}, "run_times": ["search for forms and paths on the learned potential PET-MAD (155 atoms): 692 s on 16 vCPUs (AMD EPYC).", "r²SCAN relaxations of forms, paths and saddles in the DFT code, 8 runs (155 atoms): 11 to 106 s each on one H100.", "force constants on the learned potential PET-MAD, from which DFT's optimiser starts, 5 runs (155 atoms): 72 to 336 s each on 8 vCPUs (AMD EPYC, Intel Xeon).", "search for forms and paths on the learned potential PET-MAD, 12 runs (107 to 155 atoms): 2 to 371 s each on 8 vCPUs (AMD EPYC, Intel Xeon).", "r²SCAN single point, with a search for lower electronic states, in the DFT code, 6 runs (155 to 156 atoms): 46 to 74 s each on one H100.", "PBEsol stresses of the perfect crystal, for its lattice, in the DFT code (4 atoms): 5 s on 16 vCPUs (AMD EPYC).", "PBEsol single point, with a search for lower electronic states, in the DFT code, 3 runs (155 atoms): 25 to 26 s each on one H100.", "RPBE stresses of the perfect crystal, for its lattice, in the DFT code (4 atoms): 5 s on 16 vCPUs (AMD EPYC).", "RPBE single point, with a search for lower electronic states, in the DFT code, 4 runs (155 to 156 atoms): 26 to 36 s each on one H100.", "PBEsol single point, with a search for lower electronic states, in the DFT code (156 atoms): 24 s on one H200.", "r²SCAN relaxations of forms, paths and saddles in the DFT code, 6 runs (107 atoms): 58 to 524 s each on 8 vCPUs (AMD EPYC, AMD EPYC 9755, Intel Xeon).", "r²SCAN single point, with a search for lower electronic states, in the DFT code, 4 runs (107 to 108 atoms): 396 to 530 s each on 8 vCPUs (AMD EPYC, AMD EPYC 9755, Intel Xeon).", "PBEsol single point, with a search for lower electronic states, in the DFT code, 3 runs (107 to 108 atoms): 115 to 172 s each on 8 vCPUs (AMD EPYC, AMD EPYC 9755).", "RPBE single point, with a search for lower electronic states, in the DFT code, 3 runs (107 to 108 atoms): 118 to 178 s each on 8 vCPUs (AMD EPYC, AMD EPYC 9755, Intel Xeon 6975P-C)."]}